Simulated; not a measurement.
{"material": "Fm-3m KH(100) on P-3m1 AgBiS₂(0001)", "family": "junctions of semiconductors and insulators", "design": {"substrate": "AgBiS2", "film": "KH", "fit": 1}, "method": "Our DFT code. r²SCAN+rVV10 with PAW at 480 eV and a dipole correction, on two stoichiometric slabs that meet at one interface, in vacuum. A metal's slab is about 12 Å thick, and another's about 18 to 22 Å, or less in the densest crystals. The learned potential PET-MAD, with D3, thins the strained film, relaxes each slab's far face, and searches the placings of a few stored endings. It moves a magnetic metal, and some other magnets, only as a whole, and those thin as a usual metal does. For up to three pairs of endings, DFT then relaxes up to 6 Å on each side of the interface, with the rest of the film rigid, and the same atoms of each slab alone. The values are those of the pair with the highest work of separation less the cost of its two cuts, which is the potential's less what the bare slabs gain in DFT. Band edges are the unstrained bulk crystals' in HSE06, plus spin–orbit shifts from r²SCAN in VASP where an element is as heavy as Cu (in a magnet, only with Se, Br, Te or I). They are lined up by the atoms' potentials in each slab's middle, and followed to the interface along any field there. Where a metal's carriers enter r²SCAN's own bands, they are read just behind the relaxed atoms. The crystals were relaxed once beforehand in VASP's r²SCAN+rVV10, and PET-MAD ranked their faces.", "check_against_measurements": {"summary": "The valence offsets were compared with published measurements on 103 pairs, whatever face was measured, and the conduction offsets on 40, many of them derived from measured gaps. They were 0.91 and 0.93 eV off (root mean square). Half of the valence offsets were within 0.38 eV, but 19 missed by over 1 eV, and the worst by 3.9 eV. Sorted afterwards, those with a face that is said to be made neutral by a partly filled plane, or with a warning of a field, did no better than predicting no change, and those with a gap of over 6 eV were about 1.2 eV off. The work and the dipole are unchecked. About a fifth of the library was added after this comparison: most of its magnets, ordered alloys and semimetals, every crystal of over 24 atoms, and those with Pr, Nd or a noble gas.", "properties": {"valence offset": {"bar": "missed, with a mean error in a change of 0.92 eV, against a bar of 0.35 and 1.76 for predicting no change", "least_change_taken_as_resolved": "0.95 eV"}, "conduction offset": {"bar": "missed, with a mean error in a change of 0.70 eV, against a bar of 0.35 and 1.42 for predicting no change", "least_change_taken_as_resolved": "0.95 eV"}}}, "known_limit": "Our DFT code often warns that a k-mesh, which is shifted off Γ, lacks the crystal's symmetry. For 107 bulk crystals with that warning, the HSE06 gaps were within 0.1 eV of VASP's. Its effect on the slabs is untested.", "no_result": "The band edges of bulk AgBiS₂ couldn't be calculated, so no DFT was run on the interface. The electrons did not reach self-consistency.", "run_times": ["r²SCAN+rVV10 potentials and edges of a bulk crystal in our DFT code, 2 runs (2 to 12 atoms): 5 to 6 s each on 16 vCPUs (AMD EPYC, Intel Xeon).", "HSE06 band edges of a bulk crystal in our DFT code, 2 runs (2 to 12 atoms): 4 to 21 s each on 16 vCPUs (AMD EPYC, Intel Xeon).", "a step, with no result: 388 s on 16 vCPUs (AMD EPYC).", "structure search with the learned potential PET-MAD and D3 (214 atoms): 367 s on 16 vCPUs (AMD EPYC)."]}